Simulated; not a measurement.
{"series": "Thermal ALD on Pt(111) with H2", "what_changes": "the metal's precursor", "about": "These values are gathered from the members' own records, and the series may have further members that aren't given here. A pair of members is compared in the methods that have both. The methods disagree on it if two put it in opposite orders, each by more than any stated margin, and it's otherwise too close to tell if one is within that margin. Signs are counted likewise. A percentage is null where the mean size is within the margin. Agreement between methods doesn't show that they're right.", "quantities": [{"quantity": "the lowest temperature at which the film grows, limited or not, in K", "methods_and_checks": ["Our own mean-field simulations of thermal ALD on one face of the film, every 25 °C from 50 to 650 °C, with rate constants from plane-wave DFT: rev-vdW-DF2's structures and vibrations, and each functional's single points. Doses are 10 Pa of the precursor for 2 s and 100 Pa of each co-reactant for 10 s. optB88-vdW is close kin to rev-vdW-DF2, and RPBE has no dispersion, which can give a molecule a false barrier to landing. The model has only the film's own surface and buries free carbon only where a quantity says so, so it can miss the decomposition that ends a real window. It assumes that by-products never return, so that an uphill cycle can run, that a dose of Si or B limits itself, and that just one layer of a compound film can react in a cycle, and mixes freely. It also assumes that H and a co-reactant's own species don't crowd the precursor's, though in DFT's layers they do. Many windows rest on that, so a note gives rev-vdW-DF2's value with shared crowding where it differs. Each cycle has its own list of steps, whose choice can change a carbon-bearing precursor's growth hundreds of times, and decide whether there is any. A full layer can jam, since a step's products need their whole size in it, which can give a false lack of growth. Growth can be very sensitive to those sizes: making one residue 7% smaller cut one cycle's a hundredfold, and giving fragments that differ only in H their own sizes, in place of one, moved some onsets by over 200 K, in several functionals alike. Growth counts as the film's where it's near its composition, the precursor doesn't go on depositing with its residues, and no one foreign solid stays favoured, with over one atom a nm² of its foreign elements on the face, through all the doses (in unlimited growth, the precursor's) of the last cycle, or of most of the last ones where they swing. One usually is after some dose, so a real film may be impure. Growth doesn't count as self-limited where a longer dose of the precursor, or of a co-reactant with Al or Zn, was found to raise the deposit steeply, to several layers. All four functionals put every checked deposition from a halide, a carbonyl or RuO4 too far uphill, by about half of its enthalpy's mean size, so a lack of growth, or etching, may be false even where they agree. This model missed our pass mark against published processes (70% of each outcome right, and temperatures within 50 K, better than guessing their median and 75% in order). So did an earlier version, whose cases guided its changes. It ran at its own doses, on flat faces, and is fitted to no case, but wasn't built blind to any. Growth counted, self-limited or not, at any temperature that the paper tried, unless one foreign solid stayed favoured. The figures are rev-vdW-DF2's. Its new cases are too few for a pass. Of 6 processes that grew the metal, it grew it in 3, but all of those are just old cases with one more dose. In 6 that grew an oxide or a nitride, it grew no metal, but nothing else either. For 7 precursors, its temperatures of decomposition were a mean 219 K from the published ones (42% of the absolute temperature; +162 K with its sign), or 120 K (23%; +40 K) if their carbon can become graphite, against 85 K for guessing their median. Many of the published ones are only upper bounds, and one is disputed. On the old cases, which are no test of the changes, it grew the metal in 19 of the 24 that did (RPBE in 4, and rev-vdW-DF2 in 2 if every adsorbate crowds every other), and wrongly in 3 of the 11 that didn't. It was off by 78 K (16%; +58 K) in 18 lowest reported temperatures of growth, against 47 K for guessing, and by 267 K (50%; +255 K) in 8 of decomposition, or 126 K (24%; +37 K) with graphite, against 86 K. Temperatures outside 50 to 650 °C count as those ends, and without graphite 9 of the 15 precursors didn't decompose below 650 °C. Most of the processes that grew the metal burn the ligands of Ru, Rh or Ir, and none confirms the model's growth from a chloride, or of a silicide or an aluminide. The model also missed our pass mark on published processes for Co, Cu, Ni, Pt, W and four nitrides, with no silicide or aluminide among them. They were listed beforehand, but the model was then changed after runs on closely related cycles, and a few weren't calculated. In rev-vdW-DF2 it grew the metal in 13 of 15 that did (7 if every adsorbate crowds every other, and 4 in RPBE), though two of those were only a Cu precursor's own decomposition. The count stayed at 13 until more of nitrogen's steps were added, which made it 14, but that came after these results had been seen, so the gain is no test. It grew the metal in just 2 of 12 more that had been set aside as poorer tests. It grew a conducting nitride in 2 of 10 that did, and only from 450 °C. Of 28 that gave an oxide, another nitride or nothing, it wrongly grew the conductor in 11 (4 with that crowding), and nothing in 14. With O₂ or O₃ as the only co-reactant, all 12 processes of Co, Cu, Ni and W really gave oxides, but it gave the metal in 7. It was off by a mean 122 K (23% of the absolute temperature; +89 K with its sign) in 11 lowest reported temperatures of growth, most of all on the nitrides, against 79 K for guessing their median. In 11 temperatures of decomposition, many only bounds and none on Cu or Ni, it was off by 264 K (51%; +264 K), or 135 K (26%; +84 K) with graphite, against 66 K. Those figures count as 650 °C the 2 that didn't grow below that, and the 7 that didn't decompose (1 with graphite)."], "members": [{"member": "Pt(CH2CHCH2)2", "note": "Perhaps lower in r²SCAN+rVV10 and RPBE. With shared crowding, 323 K. The cycles already deposit from 323 K in rev-vdW-DF2 (solid C) and 323 K in optB88-vdW (solid C), and only the favouring of that solid keeps this from counting. How much of it would form wasn't calculated. At 300 °C rev-vdW-DF2 favours solid C after Pt(CH2CHCH2)2, by 1.39 eV an atom. The model keeps such atoms on top, for another dose to remove, so a real film may be less pure, or that solid. As the precursor lands, a ligand already lets go of much of its hold on the metal, so its binding includes that, and its first barriers aren't those of the whole molecule. Whether a search finds such a form is partly chance, and can make similar precursors' binding differ by over 2 eV. The precursor's carbon has no sink in the model's main runs, so any that stays shuts the face, and limits the growth by assumption. A lack of deposition by the precursor alone, or a window's upper end, is therefore no sign that it's stable. In the other limit, if its carbon can also become graphite with no barrier, which may be too easy, the precursor alone first goes on depositing at 50 °C in rev-vdW-DF2. Only bare C atoms and chains become graphite, so any other fragments can jam the face, and delay that by over 100 K. Growth counts as self-limited at 250 to 325 °C in rev-vdW-DF2; 300 to 400 °C in r²SCAN+rVV10; 275 °C in optB88-vdW; 650 °C in RPBE, though it's unlimited at a lower temperature. Only thresholds tell the two apart, so it may still rise in step with the dose.", "rev-vdW-DF2": 548.0, "r²SCAN+rVV10": 323.0, "optB88-vdW": 548.0, "RPBE": 323.0}, {"member": "Pt(CH3)2(CO)2", "note": "None up to 923 K in rev-vdW-DF2, optB88-vdW and RPBE. Perhaps lower in r²SCAN+rVV10. The cycles already deposit from 323 K in rev-vdW-DF2 (solid C), 323 K in optB88-vdW (solid C) and 323 K in RPBE (solid C), and only the favouring of that solid keeps this from counting. How much of it would form wasn't calculated. The precursor's carbon has no sink in the model's main runs, so any that stays shuts the face, and limits the growth by assumption. A lack of deposition by the precursor alone, or a window's upper end, is therefore no sign that it's stable. In the other limit, if its carbon can also become graphite with no barrier, which may be too easy, the precursor alone first goes on depositing at 125 °C in rev-vdW-DF2. Only bare C atoms and chains become graphite, so any other fragments can jam the face, and delay that by over 100 K. Growth counts as self-limited at 125 °C in optB88-vdW, but may not be saturated, since at up to 100 K less the deposit rises steeply with a longer dose.", "r²SCAN+rVV10": 323.0}, {"member": "Pt(CH3)2(cod)", "note": "None up to 923 K in RPBE. With shared crowding, 723 K. The cycles already deposit from 573 K in rev-vdW-DF2 (solid C) and 598 K in optB88-vdW (solid C), and only the favouring of that solid keeps this from counting. How much of it would form wasn't calculated. As the precursor lands, a ligand already lets go of much of its hold on the metal, so its binding includes that, and its first barriers aren't those of the whole molecule. Whether a search finds such a form is partly chance, and can make similar precursors' binding differ by over 2 eV. The precursor's carbon has no sink in the model's main runs, so any that stays shuts the face, and limits the growth by assumption. A lack of deposition by the precursor alone, or a window's upper end, is therefore no sign that it's stable. In the other limit, if its carbon can also become graphite with no barrier, which may be too easy, the precursor alone first goes on depositing at 450 °C in rev-vdW-DF2. Only bare C atoms and chains become graphite, so any other fragments can jam the face, and delay that by over 100 K.", "rev-vdW-DF2": 698.0, "r²SCAN+rVV10": 548.0, "optB88-vdW": 748.0}, {"member": "Pt(CH3)3Cp", "note": "None up to 923 K in RPBE. Perhaps lower in rev-vdW-DF2. The cycles already deposit from 323 K in optB88-vdW (solid C), and only the favouring of that solid keeps this from counting. How much of it would form wasn't calculated. At 125 °C rev-vdW-DF2 favours solid C after Pt(CH3)3Cp, by 1.02 eV an atom. The model keeps such atoms on top, for another dose to remove, so a real film may be less pure, or that solid. As the precursor lands, a ligand already lets go of much of its hold on the metal, so its binding includes that, and its first barriers aren't those of the whole molecule. Whether a search finds such a form is partly chance, and can make similar precursors' binding differ by over 2 eV. The precursor's carbon has no sink in the model's main runs, so any that stays shuts the face, and limits the growth by assumption. A lack of deposition by the precursor alone, or a window's upper end, is therefore no sign that it's stable. In the other limit, if its carbon can also become graphite with no barrier, which may be too easy, the precursor alone first goes on depositing at 425 °C in rev-vdW-DF2. Only bare C atoms and chains become graphite, so any other fragments can jam the face, and delay that by over 100 K. ", "rev-vdW-DF2": 323.0, "r²SCAN+rVV10": 398.0, "optB88-vdW": 723.0}, {"member": "Pt(MeCp)(CH3)3", "note": "None up to 923 K in RPBE. With shared crowding, 748 K. The cycles already deposit from 623 K in rev-vdW-DF2 (solid C) and 648 K in optB88-vdW (solid C), and only the favouring of that solid keeps this from counting. How much of it would form wasn't calculated. The precursor's carbon has no sink in the model's main runs, so any that stays shuts the face, and limits the growth by assumption. A lack of deposition by the precursor alone, or a window's upper end, is therefore no sign that it's stable. In the other limit, if its carbon can also become graphite with no barrier, which may be too easy, the precursor alone first goes on depositing at 425 °C in rev-vdW-DF2. Only bare C atoms and chains become graphite, so any other fragments can jam the face, and delay that by over 100 K. ", "rev-vdW-DF2": 723.0, "r²SCAN+rVV10": 573.0, "optB88-vdW": 773.0}, {"member": "Pt(PF3)4", "note": "None up to 923 K in RPBE. Perhaps lower in rev-vdW-DF2, r²SCAN+rVV10 and optB88-vdW. ", "rev-vdW-DF2": 323.0, "r²SCAN+rVV10": 323.0, "optB88-vdW": 323.0}, {"member": "Pt(acac)2", "note": "None up to 923 K in RPBE. With shared crowding, 398 K. The cycles already deposit from 348 K in rev-vdW-DF2 (solid C) and 323 K in optB88-vdW (solid C), and only the favouring of that solid keeps this from counting. How much of it would form wasn't calculated. At 300 °C rev-vdW-DF2 favours solid C after Pt(acac)2, by 1.09 eV an atom. The model keeps such atoms on top, for another dose to remove, so a real film may be less pure, or that solid. The precursor's carbon has no sink in the model's main runs, so any that stays shuts the face, and limits the growth by assumption. A lack of deposition by the precursor alone, or a window's upper end, is therefore no sign that it's stable. In the other limit, if its carbon can also become graphite with no barrier, which may be too easy, the precursor alone first goes on depositing at 175 °C in rev-vdW-DF2. Only bare C atoms and chains become graphite, so any other fragments can jam the face, and delay that by over 100 K.", "rev-vdW-DF2": 423.0, "r²SCAN+rVV10": 373.0, "optB88-vdW": 448.0}, {"member": "PtF6", "note": "None up to 923 K in RPBE. Perhaps lower in rev-vdW-DF2, r²SCAN+rVV10 and optB88-vdW. At 100 °C rev-vdW-DF2 favours solid PtF4 after PtF6, by 0.26 eV an atom. The model keeps such atoms on top, for another dose to remove, so a real film may be less pure, or that solid. PtF4 or PtF5 leaves as fast as its vapour pressure in the model allows at 50 to 75 °C in rev-vdW-DF2; 175 to 225 °C in r²SCAN+rVV10; 125 to 150 °C in optB88-vdW. That rate is an upper bound, and the pressure can be several powers of ten off, so any etching, onset or end of growth there is unsure.", "rev-vdW-DF2": 323.0, "r²SCAN+rVV10": 323.0, "optB88-vdW": 323.0}], "agreement": {"margin": 25.0, "all methods but RPBE": {"on_each_member's_sign": {"agree": 7, "disagree": 0}, "on_each_pair's_order": {"agree": 11, "disagree": 3, "too_close_to_tell": 7}}, "all methods": {"on_each_member's_sign": {"agree": 7, "disagree": 0}, "on_each_pair's_order": {"agree": 11, "disagree": 3, "too_close_to_tell": 7}}, "rev-vdW-DF2 against r²SCAN+rVV10": {"on_each_member's_sign": {"agree": 7, "disagree": 0}, "on_each_pair's_order": {"agree": 12, "disagree": 2, "too_close_to_tell": 7}, "mean_difference": 71.4, "mean_absolute_difference_as_percent_of_the_mean_size": 22.7, "mean_absolute_difference_in_changes_between_members_as_percent_of_their_mean_size": 105.9}, "optB88-vdW against r²SCAN+rVV10": {"on_each_member's_sign": {"agree": 7, "disagree": 0}, "on_each_pair's_order": {"agree": 14, "disagree": 1, "too_close_to_tell": 6}, "mean_difference": 146.0, "mean_absolute_difference_as_percent_of_the_mean_size": 35.8, "mean_absolute_difference_in_changes_between_members_as_percent_of_their_mean_size": 121.6}}}, {"quantity": "the lowest temperature at which the precursor by itself goes on depositing its metal, or a carbide, nitride, oxide or phosphide of it, in K", "methods_and_checks": ["Our own mean-field simulations of thermal ALD on one face of the film, every 25 °C from 50 to 650 °C, with rate constants from plane-wave DFT: rev-vdW-DF2's structures and vibrations, and each functional's single points. Doses are 10 Pa of the precursor for 2 s and 100 Pa of each co-reactant for 10 s. optB88-vdW is close kin to rev-vdW-DF2, and RPBE has no dispersion, which can give a molecule a false barrier to landing. The model has only the film's own surface and buries free carbon only where a quantity says so, so it can miss the decomposition that ends a real window. It assumes that by-products never return, so that an uphill cycle can run, that a dose of Si or B limits itself, and that just one layer of a compound film can react in a cycle, and mixes freely. It also assumes that H and a co-reactant's own species don't crowd the precursor's, though in DFT's layers they do. Many windows rest on that, so a note gives rev-vdW-DF2's value with shared crowding where it differs. Each cycle has its own list of steps, whose choice can change a carbon-bearing precursor's growth hundreds of times, and decide whether there is any. A full layer can jam, since a step's products need their whole size in it, which can give a false lack of growth. Growth can be very sensitive to those sizes: making one residue 7% smaller cut one cycle's a hundredfold, and giving fragments that differ only in H their own sizes, in place of one, moved some onsets by over 200 K, in several functionals alike. Growth counts as the film's where it's near its composition, the precursor doesn't go on depositing with its residues, and no one foreign solid stays favoured, with over one atom a nm² of its foreign elements on the face, through all the doses (in unlimited growth, the precursor's) of the last cycle, or of most of the last ones where they swing. One usually is after some dose, so a real film may be impure. Growth doesn't count as self-limited where a longer dose of the precursor, or of a co-reactant with Al or Zn, was found to raise the deposit steeply, to several layers. All four functionals put every checked deposition from a halide, a carbonyl or RuO4 too far uphill, by about half of its enthalpy's mean size, so a lack of growth, or etching, may be false even where they agree. This model missed our pass mark against published processes (70% of each outcome right, and temperatures within 50 K, better than guessing their median and 75% in order). So did an earlier version, whose cases guided its changes. It ran at its own doses, on flat faces, and is fitted to no case, but wasn't built blind to any. Growth counted, self-limited or not, at any temperature that the paper tried, unless one foreign solid stayed favoured. The figures are rev-vdW-DF2's. Its new cases are too few for a pass. Of 6 processes that grew the metal, it grew it in 3, but all of those are just old cases with one more dose. In 6 that grew an oxide or a nitride, it grew no metal, but nothing else either. For 7 precursors, its temperatures of decomposition were a mean 219 K from the published ones (42% of the absolute temperature; +162 K with its sign), or 120 K (23%; +40 K) if their carbon can become graphite, against 85 K for guessing their median. Many of the published ones are only upper bounds, and one is disputed. On the old cases, which are no test of the changes, it grew the metal in 19 of the 24 that did (RPBE in 4, and rev-vdW-DF2 in 2 if every adsorbate crowds every other), and wrongly in 3 of the 11 that didn't. It was off by 78 K (16%; +58 K) in 18 lowest reported temperatures of growth, against 47 K for guessing, and by 267 K (50%; +255 K) in 8 of decomposition, or 126 K (24%; +37 K) with graphite, against 86 K. Temperatures outside 50 to 650 °C count as those ends, and without graphite 9 of the 15 precursors didn't decompose below 650 °C. Most of the processes that grew the metal burn the ligands of Ru, Rh or Ir, and none confirms the model's growth from a chloride, or of a silicide or an aluminide. The model also missed our pass mark on published processes for Co, Cu, Ni, Pt, W and four nitrides, with no silicide or aluminide among them. They were listed beforehand, but the model was then changed after runs on closely related cycles, and a few weren't calculated. In rev-vdW-DF2 it grew the metal in 13 of 15 that did (7 if every adsorbate crowds every other, and 4 in RPBE), though two of those were only a Cu precursor's own decomposition. The count stayed at 13 until more of nitrogen's steps were added, which made it 14, but that came after these results had been seen, so the gain is no test. It grew the metal in just 2 of 12 more that had been set aside as poorer tests. It grew a conducting nitride in 2 of 10 that did, and only from 450 °C. Of 28 that gave an oxide, another nitride or nothing, it wrongly grew the conductor in 11 (4 with that crowding), and nothing in 14. With O₂ or O₃ as the only co-reactant, all 12 processes of Co, Cu, Ni and W really gave oxides, but it gave the metal in 7. It was off by a mean 122 K (23% of the absolute temperature; +89 K with its sign) in 11 lowest reported temperatures of growth, most of all on the nitrides, against 79 K for guessing their median. In 11 temperatures of decomposition, many only bounds and none on Cu or Ni, it was off by 264 K (51%; +264 K), or 135 K (26%; +84 K) with graphite, against 66 K. Those figures count as 650 °C the 2 that didn't grow below that, and the 7 that didn't decompose (1 with graphite)."], "members": [{"member": "Pt(CH2CHCH2)2", "note": "Perhaps lower in rev-vdW-DF2, r²SCAN+rVV10 and optB88-vdW. As the precursor lands, a ligand already lets go of much of its hold on the metal, so its binding includes that, and its first barriers aren't those of the whole molecule. Whether a search finds such a form is partly chance, and can make similar precursors' binding differ by over 2 eV. The precursor's carbon has no sink in the model's main runs, so any that stays shuts the face, and limits the growth by assumption. A lack of deposition by the precursor alone, or a window's upper end, is therefore no sign that it's stable. In the other limit, if its carbon can also become graphite with no barrier, which may be too easy, the precursor alone first goes on depositing at 50 °C in rev-vdW-DF2. Only bare C atoms and chains become graphite, so any other fragments can jam the face, and delay that by over 100 K.", "rev-vdW-DF2": 323.0, "r²SCAN+rVV10": 323.0, "optB88-vdW": 323.0, "RPBE": 473.0}, {"member": "Pt(CH3)2(CO)2", "note": "With shared crowding, 473 K. The precursor's carbon has no sink in the model's main runs, so any that stays shuts the face, and limits the growth by assumption. A lack of deposition by the precursor alone, or a window's upper end, is therefore no sign that it's stable. In the other limit, if its carbon can also become graphite with no barrier, which may be too easy, the precursor alone first goes on depositing at 125 °C in rev-vdW-DF2. Only bare C atoms and chains become graphite, so any other fragments can jam the face, and delay that by over 100 K.", "rev-vdW-DF2": 398.0, "r²SCAN+rVV10": 398.0, "optB88-vdW": 398.0, "RPBE": 398.0}, {"member": "Pt(CH3)2(cod)", "note": "No temperature can be given in rev-vdW-DF2, r²SCAN+rVV10, optB88-vdW and RPBE. As the precursor lands, a ligand already lets go of much of its hold on the metal, so its binding includes that, and its first barriers aren't those of the whole molecule. Whether a search finds such a form is partly chance, and can make similar precursors' binding differ by over 2 eV. The precursor's carbon has no sink in the model's main runs, so any that stays shuts the face, and limits the growth by assumption. A lack of deposition by the precursor alone, or a window's upper end, is therefore no sign that it's stable. In the other limit, if its carbon can also become graphite with no barrier, which may be too easy, the precursor alone first goes on depositing at 450 °C in rev-vdW-DF2. Only bare C atoms and chains become graphite, so any other fragments can jam the face, and delay that by over 100 K."}, {"member": "Pt(CH3)3Cp", "note": "No temperature can be given in rev-vdW-DF2, r²SCAN+rVV10 and RPBE. As the precursor lands, a ligand already lets go of much of its hold on the metal, so its binding includes that, and its first barriers aren't those of the whole molecule. Whether a search finds such a form is partly chance, and can make similar precursors' binding differ by over 2 eV. The precursor's carbon has no sink in the model's main runs, so any that stays shuts the face, and limits the growth by assumption. A lack of deposition by the precursor alone, or a window's upper end, is therefore no sign that it's stable. In the other limit, if its carbon can also become graphite with no barrier, which may be too easy, the precursor alone first goes on depositing at 425 °C in rev-vdW-DF2. Only bare C atoms and chains become graphite, so any other fragments can jam the face, and delay that by over 100 K.", "optB88-vdW": 923.0}, {"member": "Pt(MeCp)(CH3)3", "note": "No temperature can be given in rev-vdW-DF2, r²SCAN+rVV10 and RPBE. The precursor's carbon has no sink in the model's main runs, so any that stays shuts the face, and limits the growth by assumption. A lack of deposition by the precursor alone, or a window's upper end, is therefore no sign that it's stable. In the other limit, if its carbon can also become graphite with no barrier, which may be too easy, the precursor alone first goes on depositing at 425 °C in rev-vdW-DF2. Only bare C atoms and chains become graphite, so any other fragments can jam the face, and delay that by over 100 K.", "optB88-vdW": 923.0}, {"member": "Pt(PF3)4", "note": "None up to 923 K in RPBE. Perhaps lower in rev-vdW-DF2, r²SCAN+rVV10 and optB88-vdW.", "rev-vdW-DF2": 323.0, "r²SCAN+rVV10": 323.0, "optB88-vdW": 323.0}, {"member": "Pt(acac)2", "note": "No temperature can be given in rev-vdW-DF2 and RPBE. The precursor's carbon has no sink in the model's main runs, so any that stays shuts the face, and limits the growth by assumption. A lack of deposition by the precursor alone, or a window's upper end, is therefore no sign that it's stable. In the other limit, if its carbon can also become graphite with no barrier, which may be too easy, the precursor alone first goes on depositing at 175 °C in rev-vdW-DF2. Only bare C atoms and chains become graphite, so any other fragments can jam the face, and delay that by over 100 K.", "r²SCAN+rVV10": 673.0, "optB88-vdW": 598.0}, {"member": "PtF6", "note": "None up to 923 K in rev-vdW-DF2, r²SCAN+rVV10, optB88-vdW and RPBE. PtF4 leaves as fast as its vapour pressure in the model allows at 50 to 75 °C in rev-vdW-DF2; 175 °C in r²SCAN+rVV10; 125 °C in optB88-vdW. That rate is an upper bound, and the pressure can be several powers of ten off, so any etching, onset or end of growth there is unsure."}], "agreement": {"margin": 25.0, "all methods but RPBE": {"on_each_member's_sign": {"agree": 4, "disagree": 0}, "on_each_pair's_order": {"agree": 5, "disagree": 0, "too_close_to_tell": 1}}, "all methods": {"on_each_member's_sign": {"agree": 4, "disagree": 0}, "on_each_pair's_order": {"agree": 4, "disagree": 1, "too_close_to_tell": 1}}, "r²SCAN+rVV10 against optB88-vdW": {"on_each_member's_sign": {"agree": 4, "disagree": 0}, "on_each_pair's_order": {"agree": 5, "disagree": 0, "too_close_to_tell": 1}, "mean_difference": 18.8, "mean_absolute_difference_as_percent_of_the_mean_size": 4.6, "mean_absolute_difference_in_changes_between_members_as_percent_of_their_mean_size": 25.0}, "rev-vdW-DF2 against optB88-vdW": {"on_each_member's_sign": {"agree": 3, "disagree": 0}, "on_each_pair's_order": {"agree": 2, "disagree": 0, "too_close_to_tell": 1}, "mean_difference": 0.0, "mean_absolute_difference_as_percent_of_the_mean_size": 0.0, "mean_absolute_difference_in_changes_between_members_as_percent_of_their_mean_size": 0.0}, "RPBE against optB88-vdW": {"on_each_member's_sign": {"agree": 2, "disagree": 0}, "on_each_pair's_order": {"agree": 0, "disagree": 1}, "mean_difference": 75.0, "mean_absolute_difference_as_percent_of_the_mean_size": 20.8, "mean_absolute_difference_in_changes_between_members_as_percent_of_their_mean_size": 200.0}}}, {"quantity": "the lowest temperature at which one dose of the precursor by itself leaves a C atom a nm² in broken ligands, in K", "methods_and_checks": ["Our own mean-field simulations of thermal ALD on one face of the film, every 25 °C from 50 to 650 °C, with rate constants from plane-wave DFT: rev-vdW-DF2's structures and vibrations, and each functional's single points. Doses are 10 Pa of the precursor for 2 s and 100 Pa of each co-reactant for 10 s. optB88-vdW is close kin to rev-vdW-DF2, and RPBE has no dispersion, which can give a molecule a false barrier to landing. The model has only the film's own surface and buries free carbon only where a quantity says so, so it can miss the decomposition that ends a real window. It assumes that by-products never return, so that an uphill cycle can run, that a dose of Si or B limits itself, and that just one layer of a compound film can react in a cycle, and mixes freely. It also assumes that H and a co-reactant's own species don't crowd the precursor's, though in DFT's layers they do. Many windows rest on that, so a note gives rev-vdW-DF2's value with shared crowding where it differs. Each cycle has its own list of steps, whose choice can change a carbon-bearing precursor's growth hundreds of times, and decide whether there is any. A full layer can jam, since a step's products need their whole size in it, which can give a false lack of growth. Growth can be very sensitive to those sizes: making one residue 7% smaller cut one cycle's a hundredfold, and giving fragments that differ only in H their own sizes, in place of one, moved some onsets by over 200 K, in several functionals alike. Growth counts as the film's where it's near its composition, the precursor doesn't go on depositing with its residues, and no one foreign solid stays favoured, with over one atom a nm² of its foreign elements on the face, through all the doses (in unlimited growth, the precursor's) of the last cycle, or of most of the last ones where they swing. One usually is after some dose, so a real film may be impure. Growth doesn't count as self-limited where a longer dose of the precursor, or of a co-reactant with Al or Zn, was found to raise the deposit steeply, to several layers. All four functionals put every checked deposition from a halide, a carbonyl or RuO4 too far uphill, by about half of its enthalpy's mean size, so a lack of growth, or etching, may be false even where they agree. This model missed our pass mark against published processes (70% of each outcome right, and temperatures within 50 K, better than guessing their median and 75% in order). So did an earlier version, whose cases guided its changes. It ran at its own doses, on flat faces, and is fitted to no case, but wasn't built blind to any. Growth counted, self-limited or not, at any temperature that the paper tried, unless one foreign solid stayed favoured. The figures are rev-vdW-DF2's. Its new cases are too few for a pass. Of 6 processes that grew the metal, it grew it in 3, but all of those are just old cases with one more dose. In 6 that grew an oxide or a nitride, it grew no metal, but nothing else either. For 7 precursors, its temperatures of decomposition were a mean 219 K from the published ones (42% of the absolute temperature; +162 K with its sign), or 120 K (23%; +40 K) if their carbon can become graphite, against 85 K for guessing their median. Many of the published ones are only upper bounds, and one is disputed. On the old cases, which are no test of the changes, it grew the metal in 19 of the 24 that did (RPBE in 4, and rev-vdW-DF2 in 2 if every adsorbate crowds every other), and wrongly in 3 of the 11 that didn't. It was off by 78 K (16%; +58 K) in 18 lowest reported temperatures of growth, against 47 K for guessing, and by 267 K (50%; +255 K) in 8 of decomposition, or 126 K (24%; +37 K) with graphite, against 86 K. Temperatures outside 50 to 650 °C count as those ends, and without graphite 9 of the 15 precursors didn't decompose below 650 °C. Most of the processes that grew the metal burn the ligands of Ru, Rh or Ir, and none confirms the model's growth from a chloride, or of a silicide or an aluminide. The model also missed our pass mark on published processes for Co, Cu, Ni, Pt, W and four nitrides, with no silicide or aluminide among them. They were listed beforehand, but the model was then changed after runs on closely related cycles, and a few weren't calculated. In rev-vdW-DF2 it grew the metal in 13 of 15 that did (7 if every adsorbate crowds every other, and 4 in RPBE), though two of those were only a Cu precursor's own decomposition. The count stayed at 13 until more of nitrogen's steps were added, which made it 14, but that came after these results had been seen, so the gain is no test. It grew the metal in just 2 of 12 more that had been set aside as poorer tests. It grew a conducting nitride in 2 of 10 that did, and only from 450 °C. Of 28 that gave an oxide, another nitride or nothing, it wrongly grew the conductor in 11 (4 with that crowding), and nothing in 14. With O₂ or O₃ as the only co-reactant, all 12 processes of Co, Cu, Ni and W really gave oxides, but it gave the metal in 7. It was off by a mean 122 K (23% of the absolute temperature; +89 K with its sign) in 11 lowest reported temperatures of growth, most of all on the nitrides, against 79 K for guessing their median. In 11 temperatures of decomposition, many only bounds and none on Cu or Ni, it was off by 264 K (51%; +264 K), or 135 K (26%; +84 K) with graphite, against 66 K. Those figures count as 650 °C the 2 that didn't grow below that, and the 7 that didn't decompose (1 with graphite)."], "members": [{"member": "Pt(CH2CHCH2)2", "note": "Perhaps lower in rev-vdW-DF2, r²SCAN+rVV10 and optB88-vdW. As the precursor lands, a ligand already lets go of much of its hold on the metal, so its binding includes that, and its first barriers aren't those of the whole molecule. Whether a search finds such a form is partly chance, and can make similar precursors' binding differ by over 2 eV. The precursor's carbon has no sink in the model's main runs, so any that stays shuts the face, and limits the growth by assumption. A lack of deposition by the precursor alone, or a window's upper end, is therefore no sign that it's stable. In the other limit, if its carbon can also become graphite with no barrier, which may be too easy, the precursor alone first goes on depositing at 50 °C in rev-vdW-DF2. Only bare C atoms and chains become graphite, so any other fragments can jam the face, and delay that by over 100 K.", "rev-vdW-DF2": 323.0, "r²SCAN+rVV10": 323.0, "optB88-vdW": 323.0, "RPBE": 348.0}, {"member": "Pt(CH3)2(CO)2", "note": "Perhaps lower in rev-vdW-DF2, r²SCAN+rVV10, optB88-vdW and RPBE. The precursor's carbon has no sink in the model's main runs, so any that stays shuts the face, and limits the growth by assumption. A lack of deposition by the precursor alone, or a window's upper end, is therefore no sign that it's stable. In the other limit, if its carbon can also become graphite with no barrier, which may be too easy, the precursor alone first goes on depositing at 125 °C in rev-vdW-DF2. Only bare C atoms and chains become graphite, so any other fragments can jam the face, and delay that by over 100 K.", "rev-vdW-DF2": 323.0, "r²SCAN+rVV10": 323.0, "optB88-vdW": 323.0, "RPBE": 323.0}, {"member": "Pt(CH3)2(cod)", "note": "None up to 923 K in RPBE. Perhaps lower in rev-vdW-DF2, r²SCAN+rVV10 and optB88-vdW. As the precursor lands, a ligand already lets go of much of its hold on the metal, so its binding includes that, and its first barriers aren't those of the whole molecule. Whether a search finds such a form is partly chance, and can make similar precursors' binding differ by over 2 eV. The precursor's carbon has no sink in the model's main runs, so any that stays shuts the face, and limits the growth by assumption. A lack of deposition by the precursor alone, or a window's upper end, is therefore no sign that it's stable. In the other limit, if its carbon can also become graphite with no barrier, which may be too easy, the precursor alone first goes on depositing at 450 °C in rev-vdW-DF2. Only bare C atoms and chains become graphite, so any other fragments can jam the face, and delay that by over 100 K.", "rev-vdW-DF2": 323.0, "r²SCAN+rVV10": 323.0, "optB88-vdW": 323.0}, {"member": "Pt(CH3)3Cp", "note": "None up to 923 K in RPBE. Perhaps lower in rev-vdW-DF2, r²SCAN+rVV10 and optB88-vdW. As the precursor lands, a ligand already lets go of much of its hold on the metal, so its binding includes that, and its first barriers aren't those of the whole molecule. Whether a search finds such a form is partly chance, and can make similar precursors' binding differ by over 2 eV. The precursor's carbon has no sink in the model's main runs, so any that stays shuts the face, and limits the growth by assumption. A lack of deposition by the precursor alone, or a window's upper end, is therefore no sign that it's stable. In the other limit, if its carbon can also become graphite with no barrier, which may be too easy, the precursor alone first goes on depositing at 425 °C in rev-vdW-DF2. Only bare C atoms and chains become graphite, so any other fragments can jam the face, and delay that by over 100 K.", "rev-vdW-DF2": 323.0, "r²SCAN+rVV10": 323.0, "optB88-vdW": 323.0}, {"member": "Pt(MeCp)(CH3)3", "note": "None up to 923 K in RPBE. Perhaps lower in rev-vdW-DF2, r²SCAN+rVV10 and optB88-vdW. The precursor's carbon has no sink in the model's main runs, so any that stays shuts the face, and limits the growth by assumption. A lack of deposition by the precursor alone, or a window's upper end, is therefore no sign that it's stable. In the other limit, if its carbon can also become graphite with no barrier, which may be too easy, the precursor alone first goes on depositing at 425 °C in rev-vdW-DF2. Only bare C atoms and chains become graphite, so any other fragments can jam the face, and delay that by over 100 K.", "rev-vdW-DF2": 323.0, "r²SCAN+rVV10": 323.0, "optB88-vdW": 323.0}, {"member": "Pt(acac)2", "note": "None up to 923 K in RPBE. Perhaps lower in rev-vdW-DF2, r²SCAN+rVV10 and optB88-vdW. The precursor's carbon has no sink in the model's main runs, so any that stays shuts the face, and limits the growth by assumption. A lack of deposition by the precursor alone, or a window's upper end, is therefore no sign that it's stable. In the other limit, if its carbon can also become graphite with no barrier, which may be too easy, the precursor alone first goes on depositing at 175 °C in rev-vdW-DF2. Only bare C atoms and chains become graphite, so any other fragments can jam the face, and delay that by over 100 K.", "rev-vdW-DF2": 323.0, "r²SCAN+rVV10": 323.0, "optB88-vdW": 323.0}], "agreement": {"margin": 25.0, "all methods but RPBE": {"on_each_member's_sign": {"agree": 6, "disagree": 0}, "on_each_pair's_order": {"agree": 0, "disagree": 0, "too_close_to_tell": 15}}, "all methods": {"on_each_member's_sign": {"agree": 6, "disagree": 0}, "on_each_pair's_order": {"agree": 0, "disagree": 0, "too_close_to_tell": 15}}, "r²SCAN+rVV10 against rev-vdW-DF2": {"on_each_member's_sign": {"agree": 6, "disagree": 0}, "on_each_pair's_order": {"agree": 0, "disagree": 0, "too_close_to_tell": 15}, "mean_difference": 0.0, "mean_absolute_difference_as_percent_of_the_mean_size": 0.0, "mean_absolute_difference_in_changes_between_members_as_percent_of_their_mean_size": null}, "optB88-vdW against rev-vdW-DF2": {"on_each_member's_sign": {"agree": 6, "disagree": 0}, "on_each_pair's_order": {"agree": 0, "disagree": 0, "too_close_to_tell": 15}, "mean_difference": 0.0, "mean_absolute_difference_as_percent_of_the_mean_size": 0.0, "mean_absolute_difference_in_changes_between_members_as_percent_of_their_mean_size": null}, "RPBE against rev-vdW-DF2": {"on_each_member's_sign": {"agree": 2, "disagree": 0}, "on_each_pair's_order": {"agree": 0, "disagree": 0, "too_close_to_tell": 1}, "mean_difference": 12.5, "mean_absolute_difference_as_percent_of_the_mean_size": 3.9, "mean_absolute_difference_in_changes_between_members_as_percent_of_their_mean_size": null}}}, {"quantity": "the lowest temperature at which the precursor by itself goes on depositing if its carbon can also become graphite with no barrier, in K", "methods_and_checks": ["Our own mean-field simulations of thermal ALD on one face of the film, every 25 °C from 50 to 650 °C, with rate constants from plane-wave DFT: rev-vdW-DF2's structures and vibrations, and each functional's single points. Doses are 10 Pa of the precursor for 2 s and 100 Pa of each co-reactant for 10 s. optB88-vdW is close kin to rev-vdW-DF2, and RPBE has no dispersion, which can give a molecule a false barrier to landing. The model has only the film's own surface and buries free carbon only where a quantity says so, so it can miss the decomposition that ends a real window. It assumes that by-products never return, so that an uphill cycle can run, that a dose of Si or B limits itself, and that just one layer of a compound film can react in a cycle, and mixes freely. It also assumes that H and a co-reactant's own species don't crowd the precursor's, though in DFT's layers they do. Many windows rest on that, so a note gives rev-vdW-DF2's value with shared crowding where it differs. Each cycle has its own list of steps, whose choice can change a carbon-bearing precursor's growth hundreds of times, and decide whether there is any. A full layer can jam, since a step's products need their whole size in it, which can give a false lack of growth. Growth can be very sensitive to those sizes: making one residue 7% smaller cut one cycle's a hundredfold, and giving fragments that differ only in H their own sizes, in place of one, moved some onsets by over 200 K, in several functionals alike. Growth counts as the film's where it's near its composition, the precursor doesn't go on depositing with its residues, and no one foreign solid stays favoured, with over one atom a nm² of its foreign elements on the face, through all the doses (in unlimited growth, the precursor's) of the last cycle, or of most of the last ones where they swing. One usually is after some dose, so a real film may be impure. Growth doesn't count as self-limited where a longer dose of the precursor, or of a co-reactant with Al or Zn, was found to raise the deposit steeply, to several layers. All four functionals put every checked deposition from a halide, a carbonyl or RuO4 too far uphill, by about half of its enthalpy's mean size, so a lack of growth, or etching, may be false even where they agree. This model missed our pass mark against published processes (70% of each outcome right, and temperatures within 50 K, better than guessing their median and 75% in order). So did an earlier version, whose cases guided its changes. It ran at its own doses, on flat faces, and is fitted to no case, but wasn't built blind to any. Growth counted, self-limited or not, at any temperature that the paper tried, unless one foreign solid stayed favoured. The figures are rev-vdW-DF2's. Its new cases are too few for a pass. Of 6 processes that grew the metal, it grew it in 3, but all of those are just old cases with one more dose. In 6 that grew an oxide or a nitride, it grew no metal, but nothing else either. For 7 precursors, its temperatures of decomposition were a mean 219 K from the published ones (42% of the absolute temperature; +162 K with its sign), or 120 K (23%; +40 K) if their carbon can become graphite, against 85 K for guessing their median. Many of the published ones are only upper bounds, and one is disputed. On the old cases, which are no test of the changes, it grew the metal in 19 of the 24 that did (RPBE in 4, and rev-vdW-DF2 in 2 if every adsorbate crowds every other), and wrongly in 3 of the 11 that didn't. It was off by 78 K (16%; +58 K) in 18 lowest reported temperatures of growth, against 47 K for guessing, and by 267 K (50%; +255 K) in 8 of decomposition, or 126 K (24%; +37 K) with graphite, against 86 K. Temperatures outside 50 to 650 °C count as those ends, and without graphite 9 of the 15 precursors didn't decompose below 650 °C. Most of the processes that grew the metal burn the ligands of Ru, Rh or Ir, and none confirms the model's growth from a chloride, or of a silicide or an aluminide. The model also missed our pass mark on published processes for Co, Cu, Ni, Pt, W and four nitrides, with no silicide or aluminide among them. They were listed beforehand, but the model was then changed after runs on closely related cycles, and a few weren't calculated. In rev-vdW-DF2 it grew the metal in 13 of 15 that did (7 if every adsorbate crowds every other, and 4 in RPBE), though two of those were only a Cu precursor's own decomposition. The count stayed at 13 until more of nitrogen's steps were added, which made it 14, but that came after these results had been seen, so the gain is no test. It grew the metal in just 2 of 12 more that had been set aside as poorer tests. It grew a conducting nitride in 2 of 10 that did, and only from 450 °C. Of 28 that gave an oxide, another nitride or nothing, it wrongly grew the conductor in 11 (4 with that crowding), and nothing in 14. With O₂ or O₃ as the only co-reactant, all 12 processes of Co, Cu, Ni and W really gave oxides, but it gave the metal in 7. It was off by a mean 122 K (23% of the absolute temperature; +89 K with its sign) in 11 lowest reported temperatures of growth, most of all on the nitrides, against 79 K for guessing their median. In 11 temperatures of decomposition, many only bounds and none on Cu or Ni, it was off by 264 K (51%; +264 K), or 135 K (26%; +84 K) with graphite, against 66 K. Those figures count as 650 °C the 2 that didn't grow below that, and the 7 that didn't decompose (1 with graphite)."], "members": [{"member": "Pt(CH2CHCH2)2", "note": "Perhaps lower in rev-vdW-DF2, r²SCAN+rVV10 and optB88-vdW. As the precursor lands, a ligand already lets go of much of its hold on the metal, so its binding includes that, and its first barriers aren't those of the whole molecule. Whether a search finds such a form is partly chance, and can make similar precursors' binding differ by over 2 eV. The precursor's carbon has no sink in the model's main runs, so any that stays shuts the face, and limits the growth by assumption. A lack of deposition by the precursor alone, or a window's upper end, is therefore no sign that it's stable. In the other limit, if its carbon can also become graphite with no barrier, which may be too easy, the precursor alone first goes on depositing at 50 °C in rev-vdW-DF2. Only bare C atoms and chains become graphite, so any other fragments can jam the face, and delay that by over 100 K.", "rev-vdW-DF2": 323.0, "r²SCAN+rVV10": 323.0, "optB88-vdW": 323.0, "RPBE": 473.0}, {"member": "Pt(CH3)2(CO)2", "note": "With shared crowding, 473 K. The precursor's carbon has no sink in the model's main runs, so any that stays shuts the face, and limits the growth by assumption. A lack of deposition by the precursor alone, or a window's upper end, is therefore no sign that it's stable. In the other limit, if its carbon can also become graphite with no barrier, which may be too easy, the precursor alone first goes on depositing at 125 °C in rev-vdW-DF2. Only bare C atoms and chains become graphite, so any other fragments can jam the face, and delay that by over 100 K.", "rev-vdW-DF2": 398.0, "r²SCAN+rVV10": 398.0, "optB88-vdW": 398.0, "RPBE": 398.0}, {"member": "Pt(CH3)2(cod)", "note": "No temperature can be given in RPBE. With shared crowding, 673 K. As the precursor lands, a ligand already lets go of much of its hold on the metal, so its binding includes that, and its first barriers aren't those of the whole molecule. Whether a search finds such a form is partly chance, and can make similar precursors' binding differ by over 2 eV. The precursor's carbon has no sink in the model's main runs, so any that stays shuts the face, and limits the growth by assumption. A lack of deposition by the precursor alone, or a window's upper end, is therefore no sign that it's stable. In the other limit, if its carbon can also become graphite with no barrier, which may be too easy, the precursor alone first goes on depositing at 450 °C in rev-vdW-DF2. Only bare C atoms and chains become graphite, so any other fragments can jam the face, and delay that by over 100 K.", "rev-vdW-DF2": 723.0, "r²SCAN+rVV10": 773.0, "optB88-vdW": 673.0}, {"member": "Pt(CH3)3Cp", "note": "No temperature can be given in RPBE. With shared crowding, 723 K. As the precursor lands, a ligand already lets go of much of its hold on the metal, so its binding includes that, and its first barriers aren't those of the whole molecule. Whether a search finds such a form is partly chance, and can make similar precursors' binding differ by over 2 eV. The precursor's carbon has no sink in the model's main runs, so any that stays shuts the face, and limits the growth by assumption. A lack of deposition by the precursor alone, or a window's upper end, is therefore no sign that it's stable. In the other limit, if its carbon can also become graphite with no barrier, which may be too easy, the precursor alone first goes on depositing at 425 °C in rev-vdW-DF2. Only bare C atoms and chains become graphite, so any other fragments can jam the face, and delay that by over 100 K.", "rev-vdW-DF2": 698.0, "r²SCAN+rVV10": 773.0, "optB88-vdW": 698.0}, {"member": "Pt(MeCp)(CH3)3", "note": "No temperature can be given in RPBE. With shared crowding, 673 K. The precursor's carbon has no sink in the model's main runs, so any that stays shuts the face, and limits the growth by assumption. A lack of deposition by the precursor alone, or a window's upper end, is therefore no sign that it's stable. In the other limit, if its carbon can also become graphite with no barrier, which may be too easy, the precursor alone first goes on depositing at 425 °C in rev-vdW-DF2. Only bare C atoms and chains become graphite, so any other fragments can jam the face, and delay that by over 100 K.", "rev-vdW-DF2": 698.0, "r²SCAN+rVV10": 748.0, "optB88-vdW": 498.0}, {"member": "Pt(acac)2", "note": "No temperature can be given in RPBE. With shared crowding, 473 K. The precursor's carbon has no sink in the model's main runs, so any that stays shuts the face, and limits the growth by assumption. A lack of deposition by the precursor alone, or a window's upper end, is therefore no sign that it's stable. In the other limit, if its carbon can also become graphite with no barrier, which may be too easy, the precursor alone first goes on depositing at 175 °C in rev-vdW-DF2. Only bare C atoms and chains become graphite, so any other fragments can jam the face, and delay that by over 100 K.", "rev-vdW-DF2": 448.0, "r²SCAN+rVV10": 423.0, "optB88-vdW": 473.0}], "agreement": {"margin": 25.0, "all methods but RPBE": {"on_each_member's_sign": {"agree": 6, "disagree": 0}, "on_each_pair's_order": {"agree": 10, "disagree": 0, "too_close_to_tell": 5}}, "all methods": {"on_each_member's_sign": {"agree": 6, "disagree": 0}, "on_each_pair's_order": {"agree": 9, "disagree": 1, "too_close_to_tell": 5}}, "r²SCAN+rVV10 against rev-vdW-DF2": {"on_each_member's_sign": {"agree": 6, "disagree": 0}, "on_each_pair's_order": {"agree": 11, "disagree": 0, "too_close_to_tell": 4}, "mean_difference": 25.0, "mean_absolute_difference_as_percent_of_the_mean_size": 6.1, "mean_absolute_difference_in_changes_between_members_as_percent_of_their_mean_size": 22.2}, "optB88-vdW against rev-vdW-DF2": {"on_each_member's_sign": {"agree": 6, "disagree": 0}, "on_each_pair's_order": {"agree": 11, "disagree": 0, "too_close_to_tell": 4}, "mean_difference": -37.5, "mean_absolute_difference_as_percent_of_the_mean_size": 8.4, "mean_absolute_difference_in_changes_between_members_as_percent_of_their_mean_size": 40.5}, "RPBE against rev-vdW-DF2": {"on_each_member's_sign": {"agree": 2, "disagree": 0}, "on_each_pair's_order": {"agree": 0, "disagree": 1}, "mean_difference": 75.0, "mean_absolute_difference_as_percent_of_the_mean_size": 20.8, "mean_absolute_difference_in_changes_between_members_as_percent_of_their_mean_size": 200.0}}}, {"quantity": "the width of the film's window of self-limited growth up to 400 °C, in K (25 for each temperature in it)", "methods_and_checks": ["Our own mean-field simulations of thermal ALD on one face of the film, every 25 °C from 50 to 650 °C, with rate constants from plane-wave DFT: rev-vdW-DF2's structures and vibrations, and each functional's single points. Doses are 10 Pa of the precursor for 2 s and 100 Pa of each co-reactant for 10 s. optB88-vdW is close kin to rev-vdW-DF2, and RPBE has no dispersion, which can give a molecule a false barrier to landing. The model has only the film's own surface and buries free carbon only where a quantity says so, so it can miss the decomposition that ends a real window. It assumes that by-products never return, so that an uphill cycle can run, that a dose of Si or B limits itself, and that just one layer of a compound film can react in a cycle, and mixes freely. It also assumes that H and a co-reactant's own species don't crowd the precursor's, though in DFT's layers they do. Many windows rest on that, so a note gives rev-vdW-DF2's value with shared crowding where it differs. Each cycle has its own list of steps, whose choice can change a carbon-bearing precursor's growth hundreds of times, and decide whether there is any. A full layer can jam, since a step's products need their whole size in it, which can give a false lack of growth. Growth can be very sensitive to those sizes: making one residue 7% smaller cut one cycle's a hundredfold, and giving fragments that differ only in H their own sizes, in place of one, moved some onsets by over 200 K, in several functionals alike. Growth counts as the film's where it's near its composition, the precursor doesn't go on depositing with its residues, and no one foreign solid stays favoured, with over one atom a nm² of its foreign elements on the face, through all the doses (in unlimited growth, the precursor's) of the last cycle, or of most of the last ones where they swing. One usually is after some dose, so a real film may be impure. Growth doesn't count as self-limited where a longer dose of the precursor, or of a co-reactant with Al or Zn, was found to raise the deposit steeply, to several layers. All four functionals put every checked deposition from a halide, a carbonyl or RuO4 too far uphill, by about half of its enthalpy's mean size, so a lack of growth, or etching, may be false even where they agree. This model missed our pass mark against published processes (70% of each outcome right, and temperatures within 50 K, better than guessing their median and 75% in order). So did an earlier version, whose cases guided its changes. It ran at its own doses, on flat faces, and is fitted to no case, but wasn't built blind to any. Growth counted, self-limited or not, at any temperature that the paper tried, unless one foreign solid stayed favoured. The figures are rev-vdW-DF2's. Its new cases are too few for a pass. Of 6 processes that grew the metal, it grew it in 3, but all of those are just old cases with one more dose. In 6 that grew an oxide or a nitride, it grew no metal, but nothing else either. For 7 precursors, its temperatures of decomposition were a mean 219 K from the published ones (42% of the absolute temperature; +162 K with its sign), or 120 K (23%; +40 K) if their carbon can become graphite, against 85 K for guessing their median. Many of the published ones are only upper bounds, and one is disputed. On the old cases, which are no test of the changes, it grew the metal in 19 of the 24 that did (RPBE in 4, and rev-vdW-DF2 in 2 if every adsorbate crowds every other), and wrongly in 3 of the 11 that didn't. It was off by 78 K (16%; +58 K) in 18 lowest reported temperatures of growth, against 47 K for guessing, and by 267 K (50%; +255 K) in 8 of decomposition, or 126 K (24%; +37 K) with graphite, against 86 K. Temperatures outside 50 to 650 °C count as those ends, and without graphite 9 of the 15 precursors didn't decompose below 650 °C. Most of the processes that grew the metal burn the ligands of Ru, Rh or Ir, and none confirms the model's growth from a chloride, or of a silicide or an aluminide. The model also missed our pass mark on published processes for Co, Cu, Ni, Pt, W and four nitrides, with no silicide or aluminide among them. They were listed beforehand, but the model was then changed after runs on closely related cycles, and a few weren't calculated. In rev-vdW-DF2 it grew the metal in 13 of 15 that did (7 if every adsorbate crowds every other, and 4 in RPBE), though two of those were only a Cu precursor's own decomposition. The count stayed at 13 until more of nitrogen's steps were added, which made it 14, but that came after these results had been seen, so the gain is no test. It grew the metal in just 2 of 12 more that had been set aside as poorer tests. It grew a conducting nitride in 2 of 10 that did, and only from 450 °C. Of 28 that gave an oxide, another nitride or nothing, it wrongly grew the conductor in 11 (4 with that crowding), and nothing in 14. With O₂ or O₃ as the only co-reactant, all 12 processes of Co, Cu, Ni and W really gave oxides, but it gave the metal in 7. It was off by a mean 122 K (23% of the absolute temperature; +89 K with its sign) in 11 lowest reported temperatures of growth, most of all on the nitrides, against 79 K for guessing their median. In 11 temperatures of decomposition, many only bounds and none on Cu or Ni, it was off by 264 K (51%; +264 K), or 135 K (26%; +84 K) with graphite, against 66 K. Those figures count as 650 °C the 2 that didn't grow below that, and the 7 that didn't decompose (1 with graphite)."], "members": [{"member": "Pt(CH2CHCH2)2", "note": "With shared crowding, 50 K. The precursor's own deposition leaves 50 K of rev-vdW-DF2's window if its carbon can also become graphite with no barrier. At 300 °C rev-vdW-DF2 favours solid C after Pt(CH2CHCH2)2, by 1.39 eV an atom. The model keeps such atoms on top, for another dose to remove, so a real film may be less pure, or that solid. As the precursor lands, a ligand already lets go of much of its hold on the metal, so its binding includes that, and its first barriers aren't those of the whole molecule. Whether a search finds such a form is partly chance, and can make similar precursors' binding differ by over 2 eV. The precursor's carbon has no sink in the model's main runs, so any that stays shuts the face, and limits the growth by assumption. A lack of deposition by the precursor alone, or a window's upper end, is therefore no sign that it's stable. In the other limit, if its carbon can also become graphite with no barrier, which may be too easy, the precursor alone first goes on depositing at 50 °C in rev-vdW-DF2. Only bare C atoms and chains become graphite, so any other fragments can jam the face, and delay that by over 100 K. Growth counts as self-limited at 250 to 325 °C in rev-vdW-DF2; 300 to 400 °C in r²SCAN+rVV10; 275 °C in optB88-vdW; 650 °C in RPBE, though it's unlimited at a lower temperature. Only thresholds tell the two apart, so it may still rise in step with the dose.", "rev-vdW-DF2": 75.0, "r²SCAN+rVV10": 150.0, "optB88-vdW": 25.0, "RPBE": 100.0}, {"member": "Pt(CH3)2(CO)2", "note": "The precursor's carbon has no sink in the model's main runs, so any that stays shuts the face, and limits the growth by assumption. A lack of deposition by the precursor alone, or a window's upper end, is therefore no sign that it's stable. In the other limit, if its carbon can also become graphite with no barrier, which may be too easy, the precursor alone first goes on depositing at 125 °C in rev-vdW-DF2. Only bare C atoms and chains become graphite, so any other fragments can jam the face, and delay that by over 100 K. Growth counts as self-limited at 125 °C in optB88-vdW, but may not be saturated, since at up to 100 K less the deposit rises steeply with a longer dose.", "rev-vdW-DF2": 0.0, "r²SCAN+rVV10": 25.0, "optB88-vdW": 0.0, "RPBE": 0.0}, {"member": "Pt(CH3)2(cod)", "note": "As the precursor lands, a ligand already lets go of much of its hold on the metal, so its binding includes that, and its first barriers aren't those of the whole molecule. Whether a search finds such a form is partly chance, and can make similar precursors' binding differ by over 2 eV. The precursor's carbon has no sink in the model's main runs, so any that stays shuts the face, and limits the growth by assumption. A lack of deposition by the precursor alone, or a window's upper end, is therefore no sign that it's stable. In the other limit, if its carbon can also become graphite with no barrier, which may be too easy, the precursor alone first goes on depositing at 450 °C in rev-vdW-DF2. Only bare C atoms and chains become graphite, so any other fragments can jam the face, and delay that by over 100 K.", "rev-vdW-DF2": 0.0, "r²SCAN+rVV10": 150.0, "optB88-vdW": 0.0, "RPBE": 0.0}, {"member": "Pt(CH3)3Cp", "note": "At 125 °C rev-vdW-DF2 favours solid C after Pt(CH3)3Cp, by 1.02 eV an atom. The model keeps such atoms on top, for another dose to remove, so a real film may be less pure, or that solid. As the precursor lands, a ligand already lets go of much of its hold on the metal, so its binding includes that, and its first barriers aren't those of the whole molecule. Whether a search finds such a form is partly chance, and can make similar precursors' binding differ by over 2 eV. The precursor's carbon has no sink in the model's main runs, so any that stays shuts the face, and limits the growth by assumption. A lack of deposition by the precursor alone, or a window's upper end, is therefore no sign that it's stable. In the other limit, if its carbon can also become graphite with no barrier, which may be too easy, the precursor alone first goes on depositing at 425 °C in rev-vdW-DF2. Only bare C atoms and chains become graphite, so any other fragments can jam the face, and delay that by over 100 K. ", "rev-vdW-DF2": 150.0, "r²SCAN+rVV10": 200.0, "optB88-vdW": 0.0, "RPBE": 0.0}, {"member": "Pt(MeCp)(CH3)3", "note": "The precursor's carbon has no sink in the model's main runs, so any that stays shuts the face, and limits the growth by assumption. A lack of deposition by the precursor alone, or a window's upper end, is therefore no sign that it's stable. In the other limit, if its carbon can also become graphite with no barrier, which may be too easy, the precursor alone first goes on depositing at 425 °C in rev-vdW-DF2. Only bare C atoms and chains become graphite, so any other fragments can jam the face, and delay that by over 100 K. ", "rev-vdW-DF2": 0.0, "r²SCAN+rVV10": 75.0, "optB88-vdW": 0.0, "RPBE": 0.0}, {"member": "Pt(PF3)4", "rev-vdW-DF2": 0.0, "r²SCAN+rVV10": 0.0, "optB88-vdW": 0.0, "RPBE": 0.0}, {"member": "Pt(acac)2", "note": "The precursor's own deposition leaves 25 K of rev-vdW-DF2's window if its carbon can also become graphite with no barrier. At 300 °C rev-vdW-DF2 favours solid C after Pt(acac)2, by 1.09 eV an atom. The model keeps such atoms on top, for another dose to remove, so a real film may be less pure, or that solid. The precursor's carbon has no sink in the model's main runs, so any that stays shuts the face, and limits the growth by assumption. A lack of deposition by the precursor alone, or a window's upper end, is therefore no sign that it's stable. In the other limit, if its carbon can also become graphite with no barrier, which may be too easy, the precursor alone first goes on depositing at 175 °C in rev-vdW-DF2. Only bare C atoms and chains become graphite, so any other fragments can jam the face, and delay that by over 100 K.", "rev-vdW-DF2": 225.0, "r²SCAN+rVV10": 325.0, "optB88-vdW": 125.0, "RPBE": 0.0}, {"member": "PtF6", "note": "At 100 °C rev-vdW-DF2 favours solid PtF4 after PtF6, by 0.26 eV an atom. The model keeps such atoms on top, for another dose to remove, so a real film may be less pure, or that solid. PtF4 or PtF5 leaves as fast as its vapour pressure in the model allows at 50 to 75 °C in rev-vdW-DF2; 175 to 225 °C in r²SCAN+rVV10; 125 to 150 °C in optB88-vdW. That rate is an upper bound, and the pressure can be several powers of ten off, so any etching, onset or end of growth there is unsure.", "rev-vdW-DF2": 100.0, "r²SCAN+rVV10": 200.0, "optB88-vdW": 150.0, "RPBE": 0.0}], "agreement": {"margin": 25.0, "all methods but RPBE": {"on_each_member's_sign": {"agree": 2, "disagree": 0, "too_close_to_tell": 6}, "on_each_pair's_order": {"agree": 10, "disagree": 1, "too_close_to_tell": 17}}, "all methods": {"on_each_member's_sign": {"agree": 0, "disagree": 0, "too_close_to_tell": 8}, "on_each_pair's_order": {"agree": 0, "disagree": 4, "too_close_to_tell": 24}}, "r²SCAN+rVV10 against rev-vdW-DF2": {"on_each_member's_sign": {"agree": 4, "disagree": 0, "too_close_to_tell": 4}, "on_each_pair's_order": {"agree": 19, "disagree": 0, "too_close_to_tell": 9}, "mean_difference": 71.9, "mean_absolute_difference_as_percent_of_the_mean_size": 104.5, "mean_absolute_difference_in_changes_between_members_as_percent_of_their_mean_size": 58.3}, "optB88-vdW against rev-vdW-DF2": {"on_each_member's_sign": {"agree": 2, "disagree": 0, "too_close_to_tell": 6}, "on_each_pair's_order": {"agree": 10, "disagree": 1, "too_close_to_tell": 17}, "mean_difference": -31.2, "mean_absolute_difference_as_percent_of_the_mean_size": 63.6, "mean_absolute_difference_in_changes_between_members_as_percent_of_their_mean_size": 75.9}, "RPBE against rev-vdW-DF2": {"on_each_member's_sign": {"agree": 1, "disagree": 0, "too_close_to_tell": 7}, "on_each_pair's_order": {"agree": 4, "disagree": 2, "too_close_to_tell": 22}, "mean_difference": -56.2, "mean_absolute_difference_as_percent_of_the_mean_size": 90.9, "mean_absolute_difference_in_changes_between_members_as_percent_of_their_mean_size": 103.7}}}]}